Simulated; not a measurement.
{"formula": "LaCu3Zn2", "space_group": "Cmmm", "property": "Bader charges", "method": {"name": "r²SCAN, with Bader's analysis of the density", "program": "our DFT code", "known_error": "In our tests on over 100 crystals, our DFT code's and VASP's mean charges of an element differed by 0.01 e in the median, and by about 0.3 e at most, in perchlorates, where our DFT code's match a calculation with all the electrons."}, "notes": ["A Bader charge is not an oxidation state: in a salt it's usually smaller, and in an alloy it also counts how the atoms share the space.", "Our own script averages the atoms' charges, and gives any maximum of the density on a bond between two like atoms of a non-metal or metalloid to those atoms.", "Electrons between the atoms, as in an electride, count as an atom's unless the density has a maximum there."], "caution": "The crystal's structure or ground state is in some doubt; see the notes after the results.", "structure": {"cell": {"a": 5.262, "b": 9.01, "c": 4.162}, "sites": [["La", "2a", 0, 0, 0], ["Cu", "2c", 0.5, 0, 0.5], ["Cu", "4i", 0, 0.3381, 0], ["Zn", "4f", 0.25, 0.25, 0.5]], "relaxed_in": "r²SCAN", "starting_structure": "a guess, made by putting other elements into another crystal's structure, and relaxing or resizing it with learned potentials"}, "values": {"mean_charges_e": {"La": 1.42, "Cu": -0.37, "Zn": -0.16}, "mean_basin_volumes_Å3": {"La": 21.7, "Cu": 15.1, "Zn": 15.9}}, "ground_state": {"method": "r²SCAN", "program": "our DFT code", "energy_above_hull_meV_per_atom": 0, "magnetic_order": "none"}, "notes_on_the_results": {"notes": ["The remaining notes are on the crystal's structure and ground state.", "Learned potentials relaxed some other structures of this formula and put them higher, and DFT didn't calculate them, so one may still be lower."]}, "run_times": {"this_property": ["Our DFT code, r²SCAN single point with Bader charges (6 atoms, 864 k-points): 32 s on 4 vCPUs (AMD EPYC)."]}}